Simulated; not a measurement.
{"property": "how strain changes a point defect's energies", "host": "orthorhombic Si2N2O", "formula": "Si2N2O", "defect": "a vacancy of N paired with an interstitial H", "symbol": "v_N–H_i", "method": "Plane-wave PAW DFT, in a supercell of 160 sites with one k-point away from Γ, Gaussian smearing of 0.01 eV and no symmetry, at 0 K and without vibrations, dispersion or spin–orbit coupling. Each charge starts from its own lowest site, structure and spin, which a search of many sites, rebonded shapes and random moves had found in r²SCAN and HSE06, without strain and with an older build. HSE06 relaxed the atoms to 0.005 eV/Å without strain, and to 0.01 at each strain of the series. DD-r²SCAN and r²SCAN each moved the atoms again, without strain. Each method has its own lattice and elastic constants, and its cutoff's middle is 510 eV in HSE06, 570 eV in DD-r²SCAN and 570 eV in r²SCAN. DD-r²SCAN is a dielectric-dependent global hybrid on r²SCAN, whose 31.1% of exact exchange is the inverse of r²SCAN's optical permittivity. Each relaxed cell was searched for lower electronic states. A strained one starts from the unstrained structure and magnetic order, so another form may come lower under strain. Dipoles come from the stress less the perfect supercell's, averaged over the defect's own symmetry. Charged formation energies have Kumagai and Oba's correction, with r²SCAN's static permittivity and its slope in the strain. Their dipoles take the band edge's own slope, in place of the program's estimated offset.", "known_error": "Against measurements, and as a share of their mean size, HSE06 missed the volumes of 12 dopants in Si, Ge, GaAs and diamond by 20% on average, the pressure shifts of 16 levels in Si, Ge, GaAs and InP by 19%, and the traceless dipoles of 6 defects in Si and diamond by 26%, with every clear sign right. Most of those levels' shifts are largely the band's own. No other host was checked, and so no oxide or nitride.", "definitions": "Strain and stress are positive in tension. The conventional cell's a lies along x and its b in the plane of x and y, and tensors are listed as xx, yy, zz, yz, xz and xy. The elastic dipole is minus the formation energy's slope in the strain, with the atoms' chemical potentials fixed. The relaxation volume is that energy's slope in the pressure, where 1 Å³ is 6.24 meV/GPa. It's the crystal's change of volume at a fixed number of sites. An atom's listed neighbours are only its nearest, and may leave out bonds that are over about a tenth longer. So these volumes and the series leave out the new site that a vacancy's atom may take elsewhere, which its formation volume and enthalpy would include. A charged defect's values depend on where its electrons go, and have the Fermi level tied to the valence band's top unless they name the conduction band. Where a strain splits either edge, dipoles and slopes take its mean, while the series takes the highest valence state and the lowest conduction one. Under biaxial strain the crystal is a film on the named plane with a free face, and under uniaxial stress a bar along the named direction with free sides, both by linear elasticity. The values hold only for the printed form and its copies under the host's symmetry. Any form on an unlike site or along an unlike bond wasn't strained, though it can lie close in energy and have slopes of the other sign.", "notes": ["By the search it can also take the charge 0 and +2, at which it wasn't strained."], "host_crystal": {"space_group": "Cmc2_1", "a_b_c_Å": {"HSE06": [8.887, 5.506, 4.857], "DD-r²SCAN": [8.832, 5.474, 4.829], "r²SCAN": [8.885, 5.501, 4.856]}, "volume_per_atom_Å3": {"HSE06": 11.88, "DD-r²SCAN": 11.67, "r²SCAN": 11.87}, "bulk_modulus_GPa": {"HSE06": 143, "DD-r²SCAN": 147, "r²SCAN": 134}, "elastic_constants_in_HSE06_GPa": {"C11": 337, "C12": 91, "C13": 59, "C22": 260, "C23": 39, "C33": 337, "C44": 143, "C55": 64, "C66": 80}, "band_gap_eV": {"HSE06": 6.59, "DD-r²SCAN": 8.2, "r²SCAN": 5.63}, "gap_under_pressure_meV_per_GPa": {"HSE06": 57.8, "DD-r²SCAN": 63.2, "r²SCAN": 66.4}, "dipole_to_add_per_unit_charge_for_the_conduction_band_in_HSE06_eV": [11.1, 5.8, 9.1, 0.0, 0.0, 0.0]}, "states": [{"charge": -2, "net_spin_μB": 0, "structure_in_HSE06": {"point_group_within_0.1_Å": "1", "in_words": "One H lies between the sites, with 1 Si at 1.57 Å. A site of N, which in the perfect crystal has 3 neighbours at a mean 1.72 Å, is empty, with 1 Si at 1.16 Å and 2 Si at 1.64 to 1.70 Å from its middle. The host's other largest moves are Si by 0.61 Å.", "nearest_atoms_Å": ["H 0.59 -0.18 0.48", "Si -0.21 1.10 0.10", "Si -1.56 -0.81 0.39", "Si -0.11 0.20 -2.11"]}, "Bader_charges_and_volumes_in_HSE06": "H -0.70 e and 8.6 Å³; the perfect host's N -2.39 e and 17.4 Å³; the perfect host's O -1.69 e and 17.7 Å³; the perfect host's Si +3.24 e and 3.0 Å³", "elastic_dipole_eV": {"HSE06": [10.8, -9.5, 13.4, -9.1, -1.5, 1.5], "DD-r²SCAN": [11.7, -9.5, 14.6, -9.6, -1.6, 1.6], "r²SCAN": [11.4, -7.9, 14.9, -9.3, -1.4, 1.4]}, "relaxation_volume_Å3": {"HSE06": 3.7, "DD-r²SCAN": 4.1, "r²SCAN": 5.3}, "relaxation_volume_with_the_Fermi_level_at_the_conduction_band_Å3": {"HSE06": -14.8, "DD-r²SCAN": -16.1, "r²SCAN": -16.0}, "slopes_of_the_formation_energy": {"meV_per_%_of_biaxial_strain": {"(0 0 1)": {"HSE06": 26, "DD-r²SCAN": 17, "r²SCAN": 1}}, "meV_per_%_of_strain_under_uniaxial_stress": {"[1 0 0]": {"HSE06": -121, "DD-r²SCAN": -128, "r²SCAN": -120}}}}], "agreement_of_the_methods": "Each of the defect's volumes and slopes has 3 methods. Of the 4 that aren't close to zero, they agree on every sign, and their range is a median 19% of the largest size.", "series_in_HSE06": {"hydrostatic_pressure": {"volume_change_%": [-1.5, 0.0, 1.5], "pressure_GPa": [2.08, 0.0, -2.21], "band_gap_eV": [6.716, 6.587, 6.467], "charge_-2": {"change_in_formation_energy_meV": [58, 0, -43], "mean_distance_from_H_to_its_1_nearest_Si_Å": [1.567, 1.566, 1.564], "mean_distance_from_an_empty_site_of_N_to_its_neighbours_Å": [1.488, 1.497, 1.508]}}, "biaxial_strain_on_(0 0 1)": {"strain_%": [-2.0, -1.0, 0.0, 1.0, 2.0], "stress_GPa": [-6.86, -3.59, 0.0, 3.87, 7.85], "volume_change_per_unit_strain": 1.71, "band_gap_eV": [6.892, 6.735, 6.587, 6.447, 6.306], "rise_of_the_valence_top_beyond_its_mean_slope_meV": [-27, -7, 0, -6, -22], "charge_-2": {"change_in_formation_energy_meV": [-17, -19, 0, 22, 20], "mean_distance_from_H_to_its_1_nearest_Si_Å": [1.567, 1.568, 1.566, 1.561, 1.555], "mean_distance_from_an_empty_site_of_N_to_its_neighbours_Å": [1.485, 1.489, 1.497, 1.509, 1.526]}}, "uniaxial_stress_along_[1 0 0]": {"strain_%": [-1.0, 0.0, 1.0], "stress_GPa": [-2.97, 0.0, 3.0], "volume_change_per_unit_strain": 0.53, "band_gap_eV": [6.659, 6.587, 6.501], "charge_-2": {"change_in_formation_energy_meV": [115, 0, -126], "mean_distance_from_H_to_its_1_nearest_Si_Å": [1.567, 1.566, 1.564], "mean_distance_from_an_empty_site_of_N_to_its_neighbours_Å": [1.494, 1.497, 1.501]}}}, "run_times": ["HSE06 relaxation and search for lower states of the perfect supercell, in the DFT code (160 atoms): 24 s on one H200.", "HSE06 relaxation and search for lower states, in the DFT code (160 atoms): 30 s on one H200.", "HSE06 relaxations and searches for lower states under strain of the perfect supercell, in the DFT code, 3 runs (160 atoms): 44 to 80 s each on one H200.", "HSE06 relaxations and searches for lower states under strain, in the DFT code (160 atoms): 147 s on one H200.", "DD-r²SCAN relaxation and search for lower states of the perfect supercell, in the DFT code (160 atoms): 47 s on one H200.", "DD-r²SCAN relaxation and search for lower states, in the DFT code (160 atoms): 42 s on one H200.", "r²SCAN relaxation and search for lower states of the perfect supercell, in the DFT code (160 atoms): 101 s on 8 vCPUs (AMD EPYC).", "r²SCAN relaxation and search for lower states, in the DFT code (160 atoms): 154 s on 8 vCPUs (AMD EPYC)."]}